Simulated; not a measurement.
{"formula": "CaAu2Br8", "space_group": "I422", "property": "orbital make-up of the electronic states", "method": {"name": "r²SCAN+rVV10, with Löwdin's projections of the states", "program": "our DFT code", "known_error": "In our tests on 61 crystals, our DFT code and VASP agreed within 0.05 eV on a centre and 1 point on a share nine times in ten, but another choice of orbitals often changes a share by 10 to 60% of itself, and typically moves a centre by 0.1 eV, or by 0.3 for an early metal's d and 0.7 for a metal's p."}, "notes": ["Our DFT code projects the states on free atoms' orbitals, made orthogonal by Löwdin's method, and our own script averages over energy, so counts and shares are approximate.", "A shell's centre is the mean energy of the middle 80% of its filled states, over all its element's atoms, and its marks are the means around their 10% and 90% points. Its count includes its share of the bonds, so a formally empty shell has one too.", "Energies are from the valence-band top, and states are counted down to −12 eV, or −17 for Br 4p. A shell may have gaps between its marks, so its centre is a mean and needn't be a level. Weight in a distant band can pull a mark far out, and the centre too.", "The shares of the highest filled and the lowest empty state are means over any states that are degenerate with them. Those within 0.3 eV can differ, since a flatter band nearby can outweigh that state.", "The rest of the states lies in shells that aren't named, such as most elements' outer s, or in no orbital, as between the atoms. Most metals' empty p shells aren't projected on, so their neighbours' counts and shares take in part of that weight.", "The empty d shell of Ca is projected on for the shares, and not for the counts.", "The d shell of Ca is wide enough to take in part of the neighbours' states, so its weight in the filled states can be too high.", "These states are calculated without spin–orbit coupling, which would split Au 5d and Br 4p."], "caution": "The crystal's structure or ground state is in some doubt; see the notes after the results.", "values": {"filled_shells": {"Au 5d": {"electrons_per_atom": 9.2, "centre_eV": -3.79, "lower_mark_eV": -5.4, "upper_mark_eV": -1.5}, "Br 4p": {"electrons_per_atom": 5.4, "centre_eV": -1.75, "lower_mark_eV": -4.5, "upper_mark_eV": -0.3}}, "shares_within_0.3_eV_of_the_valence_band_top_percent": {"Br 4p": 97, "Au 5d": 2, "the rest": 1}, "shares_within_0.3_eV_of_the_conduction_band_bottom_percent": {"Br 4p": 66, "Au 5d": 27, "Ca 3d": 3, "the rest": 4}, "shares_of_the_highest_filled_state_percent": {"Br 4p": 98, "Au 5d": 1}, "shares_of_the_lowest_empty_state_percent": {"Br 4p": 63, "Au 5d": 28, "Ca 3d": 4, "the rest": 4}}, "structure": {"cell": {"a": 7.157, "c": 12.714}, "sites": [["Ca", "2a", 0, 0, 0], ["Au", "4d", 0, 0.5, 0.25], ["Br", "16k", 0.1794, 0.3274, 0.8836]], "relaxed_in": "r²SCAN+rVV10", "starting_structure": "a guess, made by putting other elements into a structure that a learned potential had relaxed, and scaling its cell"}, "ground_state": {"method": "r²SCAN+rVV10", "program": "our DFT code", "energy_above_hull_meV_per_atom": 27, "magnetic_order": "none"}, "notes_on_the_results": {"notes": ["The remaining notes are on the crystal's structure and ground state.", "In our tests on compounds of Rh, Ir, Pd, Pt or Au with oxygen or a halogen, so narrow a gap in r²SCAN+rVV10 was typically 45 to 65% narrower than HSE06's, which may itself be too wide."]}, "run_times": {"this_property": ["Our DFT code, r²SCAN+rVV10 single point with density of states, 2 runs (11 atoms, 5×5×5 k-mesh, 9×9×9 k-mesh for the density of states): 36 to 42 s each on 16 vCPUs (Intel Xeon).", "Of these, the runs added for the analysis of the shells (methods run: r²SCAN+rVV10) used 11 vCPU-minutes.", "Of these, the runs added for the analysis of the band edges (methods run: r²SCAN+rVV10) used 9.6 vCPU-minutes.", "A calculation may also rest on runs that weren't added for it."]}}